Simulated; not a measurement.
{"capacitor": "A film of wurtzite AlN (0001), 8 cation planes thick, at the polar bulk's lattice, between IrAl(110) electrodes, polarised upwards, with one N moved from the film's outermost layer into the electrode at the bottom face", "model": "It's a periodic stack at 0 K, which starts as one domain with abrupt, coherent interfaces, though the search may move their outermost anions. One slab of the electrode joins the film's top to the next image's bottom, which shorts the capacitor. The cell's area is 83.3 Å², each plane has 10 of the film's cations, and the electrodes are strained onto it. Unless a change is named, the film starts stoichiometric, in whole bilayers. Polarisation is counted from the flat, layered form's, so it points to the metal-polar face.", "method": "Plane-wave PAW DFT in VASP 6.6.1 at 520 eV, with 2 irreducible k-points, Gaussian smearing of 0.15 eV and no spin. For each face the learned potential PET-MAD proposed structures, from a basin-hopping search of the registry and the outermost atoms' places, at one orientation of the electrode. The whole stack's atoms and its third cell vector were then relaxed in r²SCAN+rVV10, with PET-MAD proposing the steps. Every other method is a single point on that structure. In that relaxed stack PET-MAD tried 10 anions to take and 24 places for the atom. After three DFT steps its best starts had 0.38 eV, 0.31 eV and 0.00 eV over the one that was relaxed in r²SCAN+rVV10, as a neutral cell. The defect repeats every 83 Å² (1.2×10¹⁴ cm⁻²), with its nearest image 5.4 Å away. A defect can trade electrons with the electrodes, and a charged one is then a sheet of charge, which can cost more than a dilute one would. No atom enters or leaves the cell. Where atoms took each other's sites, the defect is given where it ended. The emptied site is carried with the cation planes beside it. The bands' shifts are those of the electrostatic potential at the cations. A barrier is the distance from the Fermi level to the film's band edge, extrapolated to its outermost cations along the straight line of the electrostatic potential at its middle's atoms, whose slope is the field. In a polar (001) fluorite that line is fitted with a tail from each face, which falls to 31% a plane, so its field is the one that the middle would have without the faces' distortions. r²SCAN+rVV10's edges are those of a crystal that repeats the film's middle, on a Γ-centred mesh and without spin–orbit coupling. A layer's offset is null where it lacks a fifth or more of the bulk's anions.", "known_errors": "These energies have no measured values to be checked against. Faces of nearly the same energy can have very different barriers, and the search can miss a lower one. Between HfO₂, Hf₀.₅Zr₀.₅O₂ and ZrO₂ on one electrode, beyond the usual shift between those films, 30% of the barriers differed by over 0.25 eV (14% of their mean), and the worst by 2.5 eV, which can reverse the change on switching. So such a difference may come from the face that was found, and not from the film or electrode.", "numerical_checks": "The relaxation took 8 DFT points, and left a largest force of 0.017 eV/Å. A single point with spin ended with no moment over 0.05 µB.", "doubts": ["The electrode is strained by up to 5.8%.", "Some of these results are doubtful; see the notes after them."], "the_film's_bulk": {"lattice": "stress-free", "atoms_in_its_cell": 4, "that_cell's_r²SCAN+rVV10_edges_A": [3.101, 3.101, 4.968], "angles_deg": [90.0, 90.0, 120.0], "gaps_eV": {"r²SCAN+rVV10": 4.93, "PBEsol": 4.22, "LDA": 4.32, "RPBE": 4.34, "TASK": 6.01, "HSE06": 5.67}, "the_polar_phase's_r²SCAN+rVV10_polarisation_across_the_film_uC_per_cm2": 135.2, "its_PBEsol_optical_permittivity": 4.7}, "the_electrodes": {"crystal": "CsCl-type IrAl", "face": "IrAl(110)", "r²SCAN+rVV10_bulk_a_b_c_A": [2.99, 2.99, 2.99], "principal_strains_to_fit_the_film_percent": [5.8, 3.7], "atomic_planes": 5, "atoms_in_its_first_plane": {"Al": 6, "Ir": 6}}, "energy_to_make_it_eV": {"r²SCAN+rVV10": 3.31, "PBEsol": 2.91, "LDA": 2.74, "RPBE": 3.59, "the_methods_agree_in_sign": "yes", "PBEsol_on_a_finer_k-mesh": 2.83}, "without_the_defect": {"outcome": "It stays polar, with 100% of the bulk's polarisation across its middle.", "r²SCAN+rVV10_barriers_at_the_bottom_and_top_eV": {"for_electrons": [3.07, 3.11], "for_holes": [1.86, 1.82]}}, "r²SCAN+rVV10_surroundings": {"the_emptied_site": {"height_above_the_bottom_cation_plane_A": -0.54, "its_nearest_atoms_before_A": "Al 1.85; Al 1.86; Al 1.90; Ir 2.24; N 2.99; Al 2.99", "and_after_A": "Ir 1.20; Al 1.81; Al 1.91; Al 1.91; Al 2.92; N 2.97; N 2.98; N 2.99"}, "the_moved_or_added_atom": {"height_above_the_bottom_cation_plane_A": -3.44, "its_nearest_atoms_A": "Al 1.86; Al 1.88; Ir 2.21; Ir 2.25; Ir 2.31", "Bader_charge_e": -1.65, "depth_past_the_electrode's_first_plane_of_metal_A": 0.97}, "electrons_that_the_electrode's_own_atoms_gain_at_the_bottom_and_top_by_Bader": [0.21, 0.23], "cation_planes_from_the_bottom": {"height_A": [0.0, 2.49, 4.97, 7.46, 9.94, 12.43, 14.92, 17.44], "cations'_offset_above_their_layer's_anions_A": [0.57, 0.59, 0.59, 0.59, 0.59, 0.59, 0.59, 0.63], "that_offset_in_the_bulk_A": [0.59, 0.59, 0.59, 0.59, 0.59, 0.59, 0.59, 0.59], "states_at_the_Fermi_level_per_eV_and_cation": [0.0097, 0.001, 9.7e-05, 1.5e-05, 3.6e-05, 0.00027, 0.0035, 0.015], "cations'_mean_Bader_charge_e": [2.37, 2.4, 2.4, 2.4, 2.4, 2.4, 2.4, 2.27], "that_offset_without_the_defect_A": [0.57, 0.59, 0.59, 0.59, 0.59, 0.59, 0.59, 0.62], "the_defect's_shift_of_the_bands_against_the_Fermi_level_eV": [-0.28, -0.32, -0.26, -0.21, -0.15, -0.1, -0.05, 0.01]}}, "r²SCAN+rVV10_structure": {"formula": "N80Al110Ir30", "cell_A": [[0.0, 5.371, 0.0], [-15.503, 0.0, 0.0], [2.003, 1.893, 30.652]], "only_these_atoms_are_printed": "those within 4.5 Å of the defect", "the_emptied_site_x_y_z_A": [-4.58, 0.78, -0.54], "atoms_x_y_z_A": "Ir -3.18 5.00 -6.49; Ir -5.79 1.45 -6.45; Al -5.77 4.12 -6.41; Al -7.32 2.32 -4.59; Al -1.68 4.05 -4.58; Ir -7.35 5.11 -4.57; Ir -1.78 1.37 -4.52; Al -4.33 0.63 -4.41; Ir -4.16 3.21 -4.22; N -5.47 4.86 -3.44; Ir -8.74 3.32 -2.70; Al -8.31 0.77 -2.47; Ir -2.56 4.85 -2.46; Al -6.19 3.49 -2.41; Al -2.82 2.33 -2.30; Ir -4.73 0.86 -1.73; N -1.37 0.77 -0.65; N -2.91 3.50 -0.65; N -7.73 0.78 -0.63; N -6.14 3.49 -0.54; Al -4.54 2.63 -0.08; Al -3.04 5.33 -0.05; Al -6.18 5.26 -0.02; Al -7.69 2.57 -0.02; Al -1.36 2.60 0.01; N -4.53 2.60 1.83; N -3.01 5.29 1.84; N -6.11 5.29 1.87; N -7.65 2.58 1.89; N -1.45 2.58 1.89; Al -6.10 3.49 2.45; Al -4.56 0.82 2.46; Al -3.00 3.49 2.46; Al -7.66 0.81 2.49; Al -1.46 0.81 2.49"}, "notes_on_the_results": {"doubts": ["In this stack, the bottom electrode's plane 1, counted from the film, rearranged, with atoms 0.5 Å (rms) from its crystal's sites.", "In the capacitor that it's compared with, a finer k-mesh moves PBEsol's barriers by up to 0.042 eV (1.0% of its gap), and the voltage across the film from 0.012 to -0.050 V.", "At one face or both, the electrode's atoms moved by a median of up to 0.3 Å against the film, so the energy includes its sliding or rearranging."]}, "run_times": ["r²SCAN+rVV10 relaxation of the film's bulk crystal in VASP (4 atoms): 126 s on 32 vCPUs (AMD EPYC).", "r²SCAN+rVV10, PBEsol, LDA, RPBE, TASK band edges of the film's bulk crystal in VASP (4 atoms): 22 s on 32 vCPUs (AMD EPYC).", "HSE06 band edges of the film's bulk crystal in VASP (4 atoms): 49 s on 32 vCPUs (AMD EPYC).", "r²SCAN+rVV10 Berry phases and PBEsol optical permittivity of the film's bulk crystal in VASP (4 atoms): 206 s on 32 vCPUs (Intel Xeon).", "r²SCAN+rVV10 relaxation of an electrode's bulk crystal in VASP (2 atoms): 121 s on 16 vCPUs (AMD EPYC).", "search for an interface's structure with the learned potential PET-MAD, 2 runs (140 atoms): 453 to 900 s each on 32 vCPUs (AMD EPYC).", "first relaxation of a capacitor with the learned potential PET-MAD (220 atoms): 25 s on 8 vCPUs (AMD EPYC).", "r²SCAN+rVV10 relaxation of a capacitor in VASP, with steps from PET-MAD, 5 runs (220 atoms): 1,608 to 4,299 s each on 32 vCPUs (AMD EPYC).", "search for a defect's site with the learned potential PET-MAD, 2 runs (220 atoms): 320 to 379 s each on 32 vCPUs (AMD EPYC).", "r²SCAN+rVV10 single point of a capacitor in VASP, with Bader charges by critic2, 2 runs (220 atoms): 680 to 1,002 s each on 32 vCPUs (AMD EPYC, Intel Xeon).", "PBEsol, LDA, RPBE single points of a capacitor in VASP, 2 runs (220 atoms): 845 to 1,006 s each on 32 vCPUs (AMD EPYC).", "PBEsol single point of a capacitor in VASP, 2 runs (220 atoms): 613 to 728 s each on 32 vCPUs (Intel Xeon).", "r²SCAN+rVV10 single point of a capacitor with spin in VASP, 2 runs (220 atoms): 1,271 to 1,578 s each on 32 vCPUs (AMD EPYC, Intel Xeon).", "TASK single point of a capacitor in VASP (220 atoms): 946 s on 32 vCPUs (AMD EPYC).", "r²SCAN+rVV10 band edges and Berry phase of a crystal that repeats the film's middle in VASP (4 atoms): 39 s on 32 vCPUs (Intel Xeon)."]}